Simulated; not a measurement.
{"formula": "Ba4AlNbO8", "space_group": "P2_1/c", "property": "band gap", "method": {"name": "HSE06, without phonons or spin–orbit coupling, but for the values that name the coupling", "program": "dft"}, "notes": ["Coordinates of k are in the reciprocal axes of the conventional cell."], "structure": {"cell": {"a": 7.49, "b": 6.034, "c": 20.695, "beta": 98.15}, "sites": [["Ba", "4e", 0.0146, 0.2458, 0.3636], ["Ba", "4e", 0.2074, 0.2244, 0.0462], ["Ba", "4e", 0.3541, 0.7256, 0.2883], ["Ba", "4e", 0.4665, 0.7405, 0.0946], ["Al", "4e", 0.2296, 0.7201, 0.9392], ["Nb", "4e", 0.1556, 0.2404, 0.2111], ["O", "4e", 0.0021, 0.5068, 0.2491], ["O", "4e", 0.0523, 0.7381, 0.3707], ["O", "4e", 0.1536, 0.6952, 0.5128], ["O", "4e", 0.2633, 0.0679, 0.4449], ["O", "4e", 0.2772, 0.0287, 0.6687], ["O", "4e", 0.2833, 0.0105, 0.175], ["O", "4e", 0.3136, 0.2412, 0.7917], ["O", "4e", 0.4241, 0.6487, 0.4196]], "relaxed_in": "r²SCAN", "starting_structure": "a guess, made by putting other elements into another crystal's structure, and relaxing or resizing it with learned potentials"}, "values": {"band_gap_eV": 4.5, "gap_type": "direct", "valence_top_at": "zone-boundary point k = (0.5, 0, 0)", "conduction_bottom_at": "zone-boundary point k = (0.5, 0, 0)", "least_direct_gap_eV": 4.5, "band_gap_with_spin_orbit_eV": 4.49}, "ground_state": {"method": "r²SCAN", "program": "dft", "energy_above_hull_meV_per_atom": 0, "band_gap_eV": 3.49, "magnetic_order": "none"}, "notes_on_the_results": {"notes": ["The valence bands are as high at Γ, to within 0.01 eV.", "The gap with spin–orbit coupling is HSE06's, less the 0.01 eV that the coupling takes from the gap in r²SCAN on this structure."], "on_the_method": {"known_error": "In our tests on 35 oxides of early transition metals to which it gave over 4 eV, HSE06's gap was always wider than the measured one, mostly an edge of absorption, by 1.0 eV on average."}}, "run_times": {"this_property": ["HSE06 single point with band energies (56 atoms, 9 k-points, bands at 8 k-points): 53 s on 32 vCPUs (AMD EPYC).", "r²SCAN+SOC single point with band energies (56 atoms, 12 k-points, with a search for the band edges over many further k-points): 75 s on 16 vCPUs (AMD EPYC).", "Together these used 48 vCPU-minutes.", "Of these, the runs added for a study of the band edges with spin–orbit coupling (methods run: r²SCAN+SOC) used 20 vCPU-minutes.", "A calculation may also rest on runs that weren't added for it."]}}